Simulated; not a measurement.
{"material": "perovskite SrTiO₃ with 6 Pb for Sr in 8 formula units, with its cations in a quasi-random order, stress-free", "wanted": "its energy against competing phases", "series": ["perovskite SrTiO₃ with 6 M for Sr in 8 formula units, with its cations in a quasi-random order, stress-free: M changes", "perovskite SrTiO₃ with n times 1 Pb for Sr, with its cations in a quasi-random order, stress-free: the share changes", "perovskite ATiO₃ with 6 Pb for A in 8 formula units, with its cations in a quasi-random order, stress-free: A changes"], "method": "Plane-wave PAW DFT in VASP 6.6.1 (a patched build, r10), at 0 K and without spin, in a neutral periodic cell, Sr₂Pb₆Ti₈O₂₄. It has a cutoff of 600 eV, mostly the GW potentials, a correction for Pulay stress, and 8 k-points, moved a quarter of a step off Γ. Its cations' order is the one in that cell whose pair correlations are nearest to a random alloy's. The learned potential PET-MAD searched for distortions from 34 shaken starts, and PBEsol relaxed its lowest 2 minima and went on from the lowest. As the cell repeats, its remaining Sr atoms form endless rows of sites under 4 Å apart. Each functional relaxed the atoms and the lattice itself, and went on downhill wherever a vibration at Γ was unstable, alone or with a strain, whose stiffness was taken from the learned potential. So only distortions with this cell's period were tried. Each other phase has its own search and relaxations, in a cell and on a k-mesh of its own. HSE06's energies are for the r²SCAN+rVV10 structures, as PBEsol's on a fine k-mesh plus the hybrid's change from it on a coarse one.", "definitions": "A formula unit is that of the undoped host, SrTiO₃, with its share of any added or missing atoms. Energies have no zero-point or thermal part, and no surfaces. A cell's framework is the bonds of the cations on Ti's sites, up to 1.3 times each one's mean length. The cell counts as its phase while it keeps most of the ideal framework's bonds, gains few others, and keeps roughly its shape, so it may be tilted, distorted, or rebuilt around a dopant. Coordinations are Hoppe's effective ones. Other compounds of these elements, which weren't tried, may lie lower.", "known_errors": ["These energies have no check against measurements for such oxides.", "In four cases, finer k-meshes moved these energies by up to 1.5 meV per formula unit (6% of that difference), and HSE06's by up to 4 meV (1% of that one).", "A doped cell is one arrangement, and not an average over them. So the arrangement, and the cell's shape, can decide the sign of a change, and of a trend with the share.", "The learned potential slightly favours polar forms. Of the first 135 cells that were searched again from another seed, two ended lower, by 1 and 4 meV per formula unit. "], "a_formula_unit_could_split_into": {"perovskite SrTiO₃": 0.25, "perovskite PbTiO₃": 0.75}, "its energy over the compounds into which it could split, in meV per formula unit": {"r²SCAN+rVV10": 17.7, "PBEsol": 15.6, "LDA": 13.3, "HSE06": 31.7, "methods_agree_on_the_sign": "yes"}, "each_phase_in_r²SCAN+rVV10": {"perovskite": {"space_group": "P4mm", "a_b_c_A": [3.892, 3.892, 4.081], "volume_per_formula_unit_A3": 61.82, "mean_bond_A_and_coordination": {"Pb": [2.664, 8.7], "Sr": [2.727, 11.0], "Ti": [1.925, 5.1]}, "framework's_bonds": {"ideal": 48, "lost": 0, "new": 0}, "largest_shift_from_an_ideal_site_A": 0.44, "HSE06_gap_eV": 2.86}, "perovskite SrTiO₃": {"space_group": "Cc", "a_b_c_A": [3.899, 3.899, 3.894], "volume_per_formula_unit_A3": 59.2, "mean_bond_A_and_coordination": {"Sr": [2.743, 11.7], "Ti": [1.949, 5.9]}, "framework's_bonds": {"ideal": 24, "lost": 0, "new": 0}, "largest_shift_from_an_ideal_site_A": 0.13, "HSE06_gap_eV": 3.49}, "perovskite PbTiO₃": {"space_group": "P4mm", "a_b_c_A": [3.875, 3.875, 4.217], "volume_per_formula_unit_A3": 63.33, "mean_bond_A_and_coordination": {"Pb": [2.623, 7.9], "Ti": [1.91, 4.7]}, "framework's_bonds": {"ideal": 24, "lost": 0, "new": 0}, "largest_shift_from_an_ideal_site_A": 0.51, "HSE06_gap_eV": 2.97}}, "run_times": ["a search with the learned potential PET-MAD, 3 runs (20 to 40 atoms): 76 to 162 s each on 16 vCPUs (AMD EPYC).", "PBEsol relaxation in VASP, 3 runs (40 atoms): 302 to 905 s each on 32 vCPUs (AMD EPYC, Intel Xeon).", "PBEsol forces on displaced atoms in VASP, 2 runs (40 atoms): 1,535 to 1,860 s each on 32 vCPUs (AMD EPYC, Intel Xeon).", "r²SCAN+rVV10 relaxation in VASP (40 atoms): 1,338 s on 32 vCPUs (AMD EPYC).", "PBEsol permittivity and Born charges by perturbation theory in VASP, 2 runs (40 atoms): 2,854 to 3,033 s each on 32 vCPUs (AMD EPYC).", "r²SCAN+rVV10 forces on displaced atoms in VASP, 2 runs (40 atoms): 1,132 to 1,176 s each on 32 vCPUs (AMD EPYC).", "r²SCAN+rVV10 relaxation under constant forces in VASP (40 atoms): 1,819 s on 32 vCPUs (AMD EPYC).", "r²SCAN+rVV10 levels on a fine mesh in VASP (40 atoms): 979 s on 32 vCPUs (AMD EPYC).", "PBEsol relaxation under constant forces in VASP (40 atoms): 524 s on 32 vCPUs (AMD EPYC).", "PBEsol levels on a fine mesh in VASP, 2 runs (40 atoms): 649 to 695 s each on 32 vCPUs (AMD EPYC, Intel Xeon).", "LDA relaxation in VASP (40 atoms): 858 s on 32 vCPUs (AMD EPYC).", "LDA forces on displaced atoms in VASP, 2 runs (40 atoms): 311 to 942 s each on 32 vCPUs (AMD EPYC).", "LDA permittivity and Born charges by perturbation theory in VASP (40 atoms): 3,471 s on 32 vCPUs (AMD EPYC).", "LDA relaxation under constant forces in VASP (40 atoms): 564 s on 32 vCPUs (AMD EPYC).", "LDA levels on a fine mesh in VASP (40 atoms): 730 s on 32 vCPUs (AMD EPYC).", "HSE06 single point in VASP, 3 runs (20 to 40 atoms): 371 to 1,405 s each on 32 vCPUs (AMD EPYC, Intel Xeon).", "dielectric-dependent hybrid single point in VASP (40 atoms): 1,265 s on 32 vCPUs (AMD EPYC).", "PBEsol relaxation in VASP, 4 runs (20 atoms): 95 to 377 s each on 16 vCPUs (AMD EPYC).", "PBEsol forces on displaced atoms in VASP, 3 runs (20 atoms): 895 to 1,289 s each on 16 vCPUs (AMD EPYC).", "r²SCAN+rVV10 relaxation in VASP, 3 runs (20 atoms): 293 to 1,237 s each on 16 vCPUs (AMD EPYC).", "PBEsol permittivity and Born charges by perturbation theory in VASP, 2 runs (20 atoms): 1,308 to 1,710 s each on 16 vCPUs (AMD EPYC).", "r²SCAN+rVV10 forces on displaced atoms in VASP, 5 runs (20 atoms): 593 to 840 s each on 16 vCPUs (AMD EPYC, Intel Xeon).", "LDA relaxation in VASP, 2 runs (20 atoms): 854 to 856 s each on 16 vCPUs (AMD EPYC).", "LDA forces on displaced atoms in VASP, 3 runs (20 atoms): 135 to 1,448 s each on 16 vCPUs (AMD EPYC).", "PBEsol levels on a fine mesh in VASP, 2 runs (20 atoms): 129 to 176 s each on 16 vCPUs (AMD EPYC, Intel Xeon)."]}